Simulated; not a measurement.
{"formula": "K4TlAt5", "space_group": "I4/mmm", "property": "relaxed structure and formation energy", "method": {"name": "r²SCAN+rVV10", "program": "our DFT code", "known_error": "On compounds with a large volume per atom in our tests, it missed measured formation enthalpies by 0.06 eV per atom and volumes by 1.7% on average."}, "notes": ["A learned potential took the relaxation's first steps, and DFT finished it. No distortion of lower symmetry was looked for, except any that an order of spins or orbitals brings, so the crystal may be unstable against one.", "The values with spin–orbit coupling rest on a further run, with no atom moved. All the others leave it out. In our tests on six compounds, our DFT code and VASP differed by 0.01 eV per atom on average in the coupling's effect on the formation energy.", "The hull is built from a list of measured and predicted phases of these elements, in the same method. Most of those were relaxed by a learned potential and then loosely by DFT, which in a few left the potential's cell as it was.", "A label such as K1 counts that element's sites, in the structure's order.", "Our list of phases has no other structure of this formula, so none was compared.", "Nearly all the compounds of At from which the hull is built are copies of like elements' compounds, so a missing competing phase is likelier than usual.", "Spin–orbit coupling, left out unless a result names it, is strong in At. In our r²SCAN tests it raised four astatides' formation energies by 0.2 eV per At atom, lowered KAtF₄'s by as much, and narrowed the astatides' gaps by up to 0.9 eV.", "Astatine has no stable isotope, so this crystal is radioactive.", "The gap in r²SCAN+rVV10 is typically 20 to 30% too narrow, by our tests.", "With spin–orbit coupling a gap in r²SCAN+rVV10 is usually too narrow, so it needn't be nearer the real one than the gap without."], "values": {"formation_energy_eV_per_atom": -1.305, "energy_above_hull_meV_per_atom": 4, "band_gap_eV": 2.6, "gap_is_direct": true, "least_direct_gap_eV": 2.6, "density_g_per_cm3": 5.12, "volume_Å3_per_atom": 45.75, "magnetic_order": "none", "formation_energy_with_spin_orbit_eV_per_atom": -1.184, "band_gap_with_spin_orbit_eV": 1.92, "least_direct_gap_with_spin_orbit_eV": 1.92, "dimensions_of_bonding": 3, "is_polar": false, "nearest_neighbours_Å": {"K–At": 3.56, "Tl–At": 3.56}, "neighbours": {"K1": "6 At (4 at 3.57, 1 at 3.59 and 1 at 3.60 Å) [KAt₆ octahedron]", "K2": "6 At (1 at 3.56, 4 at 3.57 and 1 at 3.59 Å) [KAt₆ octahedron]", "Tl": "6 At (2 at 3.56 and 4 at 3.57 Å) [TlAt₆ octahedron]", "At1": "2 K at 3.56 Å and 4 Tl at 3.57 Å", "At2": "1 Tl at 3.56 Å and 5 K (4 at 3.57 and 1 at 3.60 Å)", "At3": "6 K (4 at 3.57 and 2 at 3.59 Å)"}, "lowest_mixture_of_other_formulas": [{"formula": "KAt", "space_group": "Fm-3m", "share_of_atoms": 0.8, "formation_energy_eV_per_atom": -1.491, "structure_is_by_analogy": true}, {"formula": "TlAt", "space_group": "Cmcm", "share_of_atoms": 0.2, "formation_energy_eV_per_atom": -0.584, "structure_is_by_analogy": true}], "energy_above_that_mixture_meV_per_atom": 4}, "structure": {"cell": {"a": 5.055, "c": 35.803}, "sites": [["K", "4e", 0, 0, 0.1999], ["K", "4e", 0, 0, 0.4006], ["Tl", "2a", 0, 0, 0], ["At", "2b", 0, 0, 0.5], ["At", "4e", 0, 0, 0.0994], ["At", "4e", 0, 0, 0.3002]], "relaxed_in": "r²SCAN+rVV10", "before_relaxation": {"source": "a guess, made by putting other elements into another crystal's structure, with its cell estimated from like compounds, by learned potentials and a fit to DFT's volumes", "space_group": "I4/mmm", "cell": {"a": 5.137, "c": 36.406}, "sites": [["K", "4e", 0, 0, 0.1989], ["K", "4e", 0, 0, 0.3998], ["Tl", "2a", 0, 0, 0], ["At", "2b", 0, 0, 0.5], ["At", "4e", 0, 0, 0.0982], ["At", "4e", 0, 0, 0.3]]}}, "notes_on_the_results": {"notes": ["The formation energy is relative to bcc K, hcp Tl and solid At₂ (a calculated form, as the solid has never been made).", "The relaxed crystal is itself among the listed phases, one built by analogy with a form of K₄TlI₅.", "No moments survive from a start with parallel spins.", "The band gap is direct, at the zone-boundary point k = (0.5, 0, 0.5). Here k is in the reciprocal axes of the conventional cell."]}, "run_times": {"relaxation_and_ground_state": ["The learned potential PET-MAD, first guess at the structure, which DFT may not use (10 atoms): 8 s on 4 vCPUs (Intel Xeon).", "Our DFT code, r²SCAN+rVV10 single point, 2 runs (10 atoms, 25 k-points): 31 s and 73 s (spin-polarised) on 4 vCPUs (Intel Xeon).", "Our DFT code, r²SCAN+rVV10 relaxation (10 atoms, 25 k-points, 17 steps): 7.3 min on 4 vCPUs (Intel Xeon).", "Our DFT code, r²SCAN+rVV10 relaxation (10 atoms, 128 k-points, 2 steps): 52 s on 16 vCPUs (Intel Xeon).", "Our DFT code, r²SCAN+rVV10 single point with band energies, 2 runs (10 atoms, 25 k-points): 36 s (bands at 12 k-points) and 55 s (bands at 29 k-points) on 4 vCPUs (Intel Xeon).", "Our DFT code, r²SCAN+rVV10+SOC single point with band energies, 2 runs (10 atoms, 25 k-points): 77 s (bands at 7 k-points) and 9.9 min (with a search for the band edges over many further k-points) on 16 vCPUs (Intel Xeon).", "Together these used 3.9 vCPU-hours."]}}